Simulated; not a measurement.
{"formula": "Rb2WF8", "space_group": "Imm2", "property": "Bader charges", "method": {"name": "r²SCAN, with Bader's analysis of the density", "program": "our DFT code", "known_error": "In our tests on over 100 crystals, our DFT code's and VASP's mean charges of an element differed by 0.01 e in the median, and by about 0.3 e at most, in perchlorates, where our DFT code's match a calculation with all the electrons."}, "notes": ["Sites are numbered by element in the order of the structure's list, and are given only where an element's atoms differ by 0.05 e or more.", "A Bader charge is not an oxidation state: in a salt it's usually smaller, and in an alloy it also counts how the atoms share the space.", "Our own script averages the atoms' charges, and gives any maximum of the density on a bond between two like atoms of a non-metal or metalloid to those atoms.", "The values leave out spin–orbit coupling.", "The remaining notes are on the crystal's structure and ground state.", "The gap of a halide in r²SCAN is typically 25 to 35% too narrow, by our tests."], "caution": "The crystal's structure or ground state is in some doubt; see the notes after the results.", "values": {"mean_charges_e": {"Rb": 0.93, "W": 3.49, "F": -0.67}, "charges_of_unlike_sites_e": {"F1": -0.65, "F2": -0.7, "F3": -0.66}, "mean_basin_volumes_Å3": {"Rb": 25.9, "W": 7.7, "F": 14.4}}, "structure": {"cell": {"a": 6.123, "b": 11.796, "c": 4.984}, "sites": [["Rb", "4d", 0, 0.3067, 0], ["W", "2a", 0, 0, 0.314], ["F", "4c", 0.2394, 0, 0.5575], ["F", "4d", 0, 0.1519, 0.5006], ["F", "8e", 0.1947, 0.0965, 1.1105]], "relaxed_in": "r²SCAN", "starting_structure": "a guess, made by putting other elements into another crystal's structure, and relaxing or resizing it with learned potentials"}, "ground_state": {"method": "r²SCAN", "program": "our DFT code", "energy_above_hull_meV_per_atom": 0, "magnetic_order": "none"}, "notes_on_the_results": {"notes": ["The basins leave out 3% of the cell, where the density is under 0.001 electrons per bohr³.", "The remaining notes are on the crystal's structure and ground state.", "The crystal's relaxation moved far from the starting structure."]}, "run_times": {"this_property": ["Our DFT code, r²SCAN single point with Bader charges (11 atoms, 240 k-points): 32 s on 4 vCPUs (Intel Xeon)."]}}